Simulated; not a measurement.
{"material": "Cmcm ZrSi₂(021) on F-43m GaAs(110)", "family": "metals on semiconductors and insulators", "design": {"substrate": "GaAs", "film": "ZrSi2", "fit": 1}, "method": "One abrupt interface between two stoichiometric slabs in vacuum, at 0 K, with the film strained to the substrate. Indices are on the axes of each space group's standard setting. Each crystal was relaxed beforehand in r²SCAN+rVV10 in VASP. The learned potential PET-MAD ranked its faces and endings, and with D3 chose the arrangement, and but for magnetic metals and some other magnets set the film's thinning and inner displacements and each slab's far face, which DFT holds as they are. r²SCAN+rVV10 in our DFT code (PAW, 480 eV, dipole correction) relaxed up to 6 Å on each side of the interface, and the same atoms of each slab alone, for up to three pairs of endings. The values are those of the pair with the highest work of separation less the cost of its two cuts, which is the potential's less what the bare slabs gain in DFT. Band edges are those of the unstrained bulk crystals in HSE06, plus any spin–orbit shift from r²SCAN in VASP, lined up by the atoms' potentials in each slab's middle, and followed to the interface along any field there.", "check_against_measurements": {"summary": "The barriers were compared with published measurements on 249 pairs, whatever face was measured and with a pair's two barriers related by its measured gap, and were 0.45 eV off for electrons and 0.53 for holes (root mean square), with the largest misses on wide gaps. Their differences between two substrates under one metal beat predicting none, though for electrons only narrowly without the gaps of over 5 eV, but those between two metals on one substrate didn't: they were 0.44 eV off against 0.38, though 70% of those measured at 0.2 eV or more had the right sign. The works were compared with those of 62 pairs, mostly from liquid drops on ceramics or glass and then raised by 28% (the median by which the solid metals' calculated surface energies exceed their liquids' measured surface tensions), and were 0.76 J/m² too high on average, most of all on nitrides, SiC and diamond, and their differences were worse than predicting none (1.04 against 0.54 J/m²). The dipole is unchecked. Where two metals' barriers were calculated to differ by 0.65 eV or more, the measured difference was typically a third of that, so a ranking of metals is the calculation's, and may not hold in real contacts. The 25 electron barriers that were calculated at 0.6 eV or less, with 1.5 eV or more for holes, were 0.5 eV too low on average. About a fifth of the library was added after this comparison: most of its magnets, ordered alloys and semimetals, every crystal of over 24 atoms, and those with Pr, Nd or a noble gas. Eleven electron barriers with those metals, seven of them Cr's, were then 0.77 eV off, or 0.43 without Cr on BN, which was 2.2 eV too low. Three more were stopped unfinished.", "properties": {"electron barrier": {"bar": "missed, with an error in a change of substrate of 0.63 eV, against a bar of 0.40 and 1.31 for predicting no change", "least_change_taken_as_resolved": "0.65 eV"}, "hole barrier": {"bar": "missed, with an error in a change of substrate of 0.80 eV, against a bar of 0.40 and 1.71 for predicting no change", "least_change_taken_as_resolved": "0.8 eV"}}, "failed": {"a barrier's change between two metals on one substrate": "an error of 0.44 eV, against a bar of 0.40 and 0.38 for predicting no change", "work of separation": "an error in a change of 1.04 J/m², against a bar of 0.45 and 0.54 for predicting no change"}}, "known_limit": "Against measurements of liquid metals on crystals with a gap, this method's works of separation did worse than predicting no change. They are those of ideal, clean faces, and can be many times the measured ones, above all on diamond, SiC and nitrides. Our DFT code often warns that a k-mesh, which is shifted off Γ, lacks the crystal's symmetry. For 107 bulk crystals with that warning, the HSE06 gaps were within 0.1 eV of VASP's. Its effect on the slabs is untested.", "warnings": ["Nothing tests how far the two crystals would react in time, or whether this interface could be grown. Other faces, endings or oxygen contents can give very different values."], "substrate": {"formula": "GaAs", "space_group": "F-43m", "lattice_lengths_A": [5.65, 5.65, 5.65], "face": "(110)", "cells_in_the_ending": 1, "outer_planes_before_relaxing": "GaAs, GaAs at 2.0 Å", "on_the_relaxed_bare_face": "each element's outermost atom lies at a depth of 0.0 Å for As and 0.7 Å for Ga", "hse06_gap_eV": 1.31, "r2scan_rvv10_gap_without_spin_orbit_coupling_eV": 1.02, "spin_orbit_coupling_included": true, "bare_ionisation_energy_eV": 5.17, "bare_electron_affinity_eV": 3.86}, "film": {"formula": "ZrSi2", "space_group": "Cmcm", "lattice_lengths_A": [3.682, 14.811, 3.664], "face": "(021)", "cells_in_the_ending": 1, "outer_planes_before_relaxing": "Si, Si at 0.3 Å, Zr₂ at 1.2 Å, Si at 2.0 Å", "on_the_relaxed_bare_face": "each element's outermost atom lies at a depth of 0.0 Å for Si and 1.1 Å for Zr", "note": "The lattice lengths are the unstrained crystal's, and the bare levels the strained film's.", "bare_work_function_eV": 4.88}, "fit": "3 cells of ZrSi₂(021) on 4 of GaAs(110), with [3-12] along [1-1-1], in 90.3 Å² and 168 atoms; the film is strained by +2.3% and −3.3% in the plane and +0.0% along its normal", "values": {"electron_barrier_eV": 0.56, "hole_barrier_eV": 0.74, "work_of_separation_J_per_m2": 1.17, "shortest_distance_across_A": 2.31, "interface_dipole_eV": 0.46}, "standard_errors": {}, "definitions": {"electron_barrier_eV": "The substrate's conduction edge less the Fermi level.", "hole_barrier_eV": "The Fermi level less the substrate's valence edge.", "work_of_separation_J_per_m2": "The energy to part the interface into two relaxed slabs, with the film still strained.", "shortest_distance_across_A": "The shortest distance between an atom of the substrate and one of the film.", "interface_dipole_eV": "How far joining raises the film's levels against the substrate's, from where a common vacuum level puts them."}, "search": ["the learned potential PET-MAD, with D3's dispersion, relaxed 32 placings, and has a work of separation of 1.30 J/m² for this one", "GaAs ends, before relaxing and in one cell of its face, in GaAs, GaAs at 2.0 Å", "ZrSi₂ ends, before relaxing and in one cell of its face, in Si, Si at 0.3 Å, Zr₂ at 1.2 Å, Si at 2.0 Å"], "other_endings": [], "bonding": "shortest distance across 2.31 Å (Si–As, the film's atom first); contacts within 1.17 times their covalent radii and 0.7 Å of both atoms' shortest: Si–As 4.4 per nm² at 2.31–2.46 Å, Si–Ga 4.4 per nm² at 2.42–2.64 Å, Zr–Ga 4.4 per nm² at 2.70–3.11 Å, Zr–As 3.3 per nm² at 2.93–3.07 Å", "structure": {"cell_A": [[7.99, 5.65, 0.0], [-7.99, 5.65, 0.0], [0.0, 0.0, 50.4]], "symbols": "Ga As Ga As Ga As Ga As Ga As Ga As Ga As Ga As Ga As Ga As Ga As Ga As Ga As Ga As Ga As Ga As Ga As Ga As Ga As Ga As Ga As Ga As Ga As Ga As Ga As Ga As Ga As Ga As Ga As Ga As Ga As Ga As Ga As Ga As Ga As Ga As Ga As Ga As Ga As Ga As Ga As Ga As Ga As Ga As Ga As Ga As Ga As Ga As Si Si Zr Zr Si Si Si Si Zr Zr Si Si Si Si Zr Zr Si Si Si Si Zr Zr Si Si Si Si Zr Zr Si Si Si Si Zr Zr Si Si Si Si Zr Zr Si Si Si Si Zr Zr Si Si Si Si Zr Zr Si Si Si Si Zr Zr Si Si Si Si Zr Zr Si Si Si Si Zr Zr Si Si", "substrate_atoms": 96, "positions_from_the_learned_potential_A": [[-2.0, 8.07, 7.9], [-4.0, 6.88, 7.24], [-4.0, 5.66, 9.39], [5.99, 4.25, 9.49], [-2.0, 8.46, 11.49], [-4.0, 7.04, 11.45], [-3.99, 5.65, 13.47], [5.99, 4.24, 13.47], [-2.0, 8.47, 15.47], [-3.99, 7.06, 15.47], [-3.99, 5.65, 17.46], [5.99, 4.24, 17.46], [-2.0, 8.47, 19.46], [-3.99, 7.06, 19.46], [-3.99, 5.65, 21.46], [5.99, 4.24, 21.46], [-2.0, 8.47, 23.46], [-3.99, 7.06, 23.46], [-4.0, 5.67, 25.47], [-1.99, 9.89, 25.44], [-2.0, 8.42, 27.37], [-4.04, 7.04, 27.53], [-4.75, 6.02, 29.68], [6.0, 4.34, 29.24], [1.99, 2.42, 7.9], [-0.01, 1.23, 7.24], [-0.0, 0.01, 9.39], [1.99, 4.25, 9.49], [2.0, 2.81, 11.49], [-0.0, 1.39, 11.45], [0.0, 0.0, 13.47], [2.0, 4.24, 13.47], [2.0, 2.82, 15.47], [-0.0, 1.41, 15.47], [0.0, 0.0, 17.46], [2.0, 4.24, 17.46], [2.0, 2.82, 19.46], [0.0, 1.41, 19.46], [-0.0, 0.0, 21.46], [2.0, 4.24, 21.46], [2.0, 2.82, 23.46], [-0.0, 1.41, 23.46], [0.01, 0.03, 25.47], [1.99, 4.23, 25.49], [2.01, 2.88, 27.55], [0.06, 1.36, 27.55], [-7.75, 5.49, 29.52], [2.07, 4.6, 29.51], [1.99, 8.07, 7.9], [-0.01, 6.88, 7.24], [-0.0, 5.66, 9.39], [-6.0, 4.25, 9.49], [2.0, 8.46, 11.49], [-0.0, 7.04, 11.45], [0.0, 5.65, 13.47], [-5.99, 4.24, 13.47], [2.0, 8.47, 15.47], [-0.0, 7.06, 15.47], [-0.0, 5.65, 17.46], [2.0, 9.89, 17.46], [2.0, 8.47, 19.46], [0.0, 7.06, 19.46], [-0.0, 5.65, 21.46], [2.0, 9.89, 21.46], [2.0, 8.47, 23.46], [0.0, 7.06, 23.46], [-0.0, 5.62, 25.42], [-6.0, 4.27, 25.43], [1.97, 8.4, 27.31], [-0.03, 7.06, 27.37], [-0.09, 6.11, 29.6], [2.15, 9.42, 29.49], [-2.0, 2.42, 7.9], [3.99, 6.88, 7.24], [3.99, 5.66, 9.39], [-2.0, 4.25, 9.49], [-2.0, 2.81, 11.49], [3.99, 7.04, 11.45], [3.99, 5.65, 13.47], [-2.0, 4.24, 13.47], [-2.0, 2.82, 15.47], [3.99, 7.06, 15.47], [3.99, 5.65, 17.46], [-2.0, 4.24, 17.46], [-2.0, 2.82, 19.46], [3.99, 7.06, 19.46], [3.99, 5.65, 21.46], [-2.0, 4.24, 21.46], [-2.0, 2.82, 23.46], [3.99, 7.06, 23.46], [4.0, 5.6, 25.39], [-2.0, 4.24, 25.47], [-1.95, 2.8, 27.44], [4.02, 7.13, 27.27], [4.08, 5.94, 29.31], [-1.32, 3.89, 29.53], [-5.77, 6.82, 43.16], [-1.46, 1.17, 42.66], [-4.07, 4.94, 42.11], [0.52, 10.59, 41.91], [5.81, 4.94, 41.22], [-5.56, 6.82, 40.83], [0.24, 1.17, 39.93], [-3.03, 4.94, 39.5], [-5.68, 4.94, 38.84], [6.83, 4.94, 38.56], [-3.83, 6.82, 37.9], [0.86, 1.17, 37.56], [-1.3, 1.18, 36.61], [-4.6, 4.94, 36.26], [0.71, 10.6, 35.59], [-2.73, 6.83, 35.3], [-5.41, 6.82, 34.72], [-0.75, 1.17, 34.24], [-2.88, 4.91, 33.32], [-6.26, 4.98, 32.98], [7.02, 4.97, 32.24], [-4.32, 6.85, 32.2], [1.03, 1.17, 31.46], [5.4, 6.91, 31.08], [2.22, 8.71, 43.16], [-1.46, 8.71, 42.66], [3.92, 6.82, 42.11], [0.52, 6.82, 41.91], [-2.18, 6.82, 41.22], [2.43, 8.71, 40.83], [0.24, 8.71, 39.93], [4.96, 6.82, 39.5], [2.31, 6.82, 38.84], [-1.16, 6.82, 38.56], [-3.83, 3.06, 37.9], [0.86, 8.71, 37.56], [-1.3, 8.71, 36.61], [3.39, 6.82, 36.26], [0.73, 6.82, 35.56], [-2.74, 3.06, 35.31], [2.59, 8.72, 34.66], [-0.69, 8.72, 34.25], [4.97, 6.82, 33.38], [1.82, 6.83, 32.96], [-0.89, 6.82, 32.28], [3.59, 8.76, 32.08], [0.93, 8.75, 31.52], [-2.62, 8.51, 30.95], [2.22, 4.94, 43.16], [-1.46, 4.94, 42.66], [3.92, 3.06, 42.11], [0.52, 3.05, 41.91], [-2.18, 3.06, 41.22], [2.43, 4.94, 40.83], [0.24, 4.94, 39.93], [-3.03, 8.71, 39.5], [2.31, 3.06, 38.84], [-1.16, 3.06, 38.56], [4.16, 4.94, 37.9], [0.86, 4.94, 37.56], [-1.3, 4.94, 36.61], [3.39, 3.06, 36.26], [0.7, 3.05, 35.59], [5.25, 4.94, 35.32], [2.59, 4.94, 34.65], [-0.72, 4.94, 34.25], [-2.84, 8.75, 33.32], [1.79, 3.02, 33.05], [-0.94, 3.04, 32.26], [3.63, 4.87, 32.07], [0.98, 4.87, 31.66], [-2.67, 5.1, 30.96]], "relaxed_positions_A": [[-2.0, 8.07, 7.9], [-4.0, 6.88, 7.24], [-4.0, 5.66, 9.39], [5.99, 4.25, 9.49], [-2.0, 8.46, 11.49], [-4.0, 7.04, 11.45], [-3.99, 5.65, 13.47], [5.99, 4.24, 13.47], [-2.0, 8.47, 15.47], [-3.99, 7.06, 15.47], [-3.99, 5.65, 17.46], [5.99, 4.24, 17.46], [-2.0, 8.47, 19.46], [-3.99, 7.06, 19.46], [-3.99, 5.65, 21.46], [5.99, 4.24, 21.46], [-2.0, 8.47, 23.46], [-3.99, 7.06, 23.46], [-4.0, 5.66, 25.47], [-1.98, 9.9, 25.41], [-1.97, 8.39, 27.31], [-4.02, 7.04, 27.51], [-4.65, 6.0, 29.68], [6.09, 4.28, 29.2], [1.99, 2.42, 7.9], [-0.01, 1.23, 7.24], [-0.0, 0.01, 9.39], [1.99, 4.25, 9.49], [2.0, 2.81, 11.49], [-0.0, 1.39, 11.45], [0.0, 0.0, 13.47], [2.0, 4.24, 13.47], [2.0, 2.82, 15.47], [0.0, 1.41, 15.47], [0.0, 0.0, 17.46], [2.0, 4.24, 17.46], [2.0, 2.82, 19.46], [0.0, 1.41, 19.46], [0.0, 0.0, 21.46], [2.0, 4.24, 21.46], [2.0, 2.82, 23.46], [0.0, 1.41, 23.46], [0.03, 0.02, 25.47], [2.01, 4.21, 25.49], [2.01, 2.9, 27.6], [0.07, 1.37, 27.52], [-7.73, 5.52, 29.52], [2.07, 4.65, 29.53], [1.99, 8.07, 7.9], [-0.01, 6.88, 7.24], [-0.0, 5.66, 9.39], [-6.0, 4.25, 9.49], [2.0, 8.46, 11.49], [-0.0, 7.04, 11.45], [0.0, 5.65, 13.47], [-5.99, 4.24, 13.47], [2.0, 8.47, 15.47], [0.0, 7.06, 15.47], [0.0, 5.65, 17.46], [2.0, 9.89, 17.46], [2.0, 8.47, 19.46], [0.0, 7.06, 19.46], [0.0, 5.65, 21.46], [2.0, 9.89, 21.46], [2.0, 8.47, 23.46], [0.0, 7.06, 23.46], [0.02, 5.6, 25.41], [-5.98, 4.25, 25.44], [1.98, 8.4, 27.34], [0.0, 7.03, 27.35], [-0.14, 6.12, 29.6], [2.13, 9.45, 29.53], [-2.0, 2.42, 7.9], [3.99, 6.88, 7.24], [3.99, 5.66, 9.39], [-2.0, 4.25, 9.49], [-2.0, 2.81, 11.49], [3.99, 7.04, 11.45], [3.99, 5.65, 13.47], [-2.0, 4.24, 13.47], [-2.0, 2.82, 15.47], [3.99, 7.06, 15.47], [3.99, 5.65, 17.46], [-2.0, 4.24, 17.46], [-2.0, 2.82, 19.46], [3.99, 7.06, 19.46], [3.99, 5.65, 21.46], [-2.0, 4.24, 21.46], [-2.0, 2.82, 23.46], [3.99, 7.06, 23.46], [4.0, 5.61, 25.4], [-1.99, 4.23, 25.47], [-1.96, 2.8, 27.46], [4.03, 7.11, 27.3], [4.18, 5.83, 29.32], [-1.33, 3.92, 29.52], [-5.79, 6.84, 43.22], [-1.48, 1.19, 42.72], [-4.1, 4.96, 42.16], [0.5, 10.61, 41.96], [5.79, 4.96, 41.27], [-5.58, 6.84, 40.88], [0.21, 1.19, 39.99], [-3.05, 4.96, 39.56], [-5.71, 4.96, 38.89], [6.81, 4.96, 38.61], [-3.86, 6.84, 37.95], [0.84, 1.19, 37.61], [-1.33, 1.19, 36.66], [-4.62, 4.96, 36.32], [0.67, 10.62, 35.63], [-2.75, 6.84, 35.36], [-5.44, 6.83, 34.74], [-0.76, 1.19, 34.28], [-2.93, 4.95, 33.38], [-6.28, 5.01, 32.99], [6.99, 4.99, 32.31], [-4.35, 6.88, 32.21], [0.97, 1.2, 31.48], [5.38, 6.94, 31.11], [2.2, 8.73, 43.22], [-1.48, 8.72, 42.72], [3.89, 6.84, 42.16], [0.5, 6.84, 41.96], [-2.2, 6.84, 41.27], [2.41, 8.73, 40.88], [0.21, 8.73, 39.99], [4.94, 6.84, 39.56], [2.28, 6.84, 38.89], [-1.18, 6.84, 38.61], [-3.86, 3.08, 37.95], [0.84, 8.73, 37.61], [-1.33, 8.73, 36.66], [3.37, 6.84, 36.32], [0.69, 6.85, 35.61], [-2.77, 3.08, 35.35], [2.55, 8.73, 34.7], [-0.71, 8.74, 34.29], [4.97, 6.84, 33.42], [1.78, 6.85, 32.97], [-0.94, 6.84, 32.3], [3.57, 8.79, 32.16], [0.91, 8.74, 31.54], [-2.69, 8.62, 30.98], [2.2, 4.96, 43.22], [-1.48, 4.96, 42.72], [3.89, 3.08, 42.16], [0.5, 3.07, 41.96], [-2.2, 3.08, 41.27], [2.41, 4.96, 40.88], [0.21, 4.96, 39.99], [-3.05, 8.73, 39.56], [2.28, 3.08, 38.89], [-1.18, 3.08, 38.61], [4.13, 4.96, 37.95], [0.84, 4.96, 37.61], [-1.33, 4.96, 36.66], [3.37, 3.08, 36.32], [0.67, 3.07, 35.63], [5.23, 4.96, 35.36], [2.56, 4.96, 34.71], [-0.75, 4.96, 34.29], [-2.86, 8.76, 33.37], [1.74, 3.04, 33.05], [-1.0, 3.08, 32.31], [3.6, 4.89, 32.16], [0.95, 4.9, 31.67], [-2.68, 5.05, 31.02]], "largest_force_eV_per_A": 0.025}, "run_times": ["structure search with the learned potential PET-MAD and D3 (168 atoms): 463 s on 16 vCPUs (AMD EPYC).", "r²SCAN+rVV10 potentials and edges of a bulk crystal in our DFT code (2 atoms): 9 s on 16 vCPUs (Intel Xeon).", "HSE06 band edges of a bulk crystal in our DFT code (2 atoms): 11 s on 16 vCPUs (Intel Xeon).", "r²SCAN+rVV10 relaxation of a slab in our DFT code, 3 runs (72 to 168 atoms): 55 to 400 s each on 16 vCPUs (AMD EPYC).", "r²SCAN+rVV10 single point of a slab in our DFT code (168 atoms): 324 s on 60 vCPUs (AMD EPYC).", "r²SCAN+rVV10 single point of a slab in our DFT code, 2 runs (72 to 96 atoms): 38 to 180 s each on 16 vCPUs (AMD EPYC)."]}